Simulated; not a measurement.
{"title": "Ar dissolved in VSi₂, between its sites and at its vacancies", "series": ["Ar in silicides, at vacancies", "Ar in silicides, between the sites", "Light impurities in VSi₂, at Si vacancies", "Light impurities in VSi₂, at V vacancies", "Light impurities in VSi₂, between the sites"], "method": "Plane-wave PAW DFT in VASP 6.6.1, in a neutral periodic cell of the ideal crystal, of fixed size, with no spin–orbit coupling. The supercells have no spin, though PBEsol tested the guest's main structures for a moment. The learned potentials PET-MAD-S 1.6 and PET-OMat-S 1.0 proposed structures and shaped the optimiser's steps, and give none of the values. r²SCAN relaxed them with quicker settings: a coarse 2×2×2 k-mesh, a smearing of 0.2 eV, a cutoff of 400 eV, and softer PAW datasets, some with fewer semicore shells. Those also gave the guest's force constants, by central differences with the host held still. Its final energies are single points at 500 eV, with the recommended or harder datasets, on a 5×4×4 mesh in the coarse mesh's density (Harris's energy), extrapolated from a smearing of 0.1 eV to none. For those each structure was given any symmetry that it had within 0.1 Å, and stretched to those datasets' lattice, which was relaxed at 800 eV. r²SCAN+rVV10, PBEsol and RPBE gave single points at those structures on the coarse mesh, stretched to each one's own lattice (for r²SCAN+rVV10 only to first order, by the pressure), and take r²SCAN's correction for the mesh and its force constants. Each relaxed its own gases and elements.", "search": "Each potential relaxed the guest from starts all over the crystal and within 2.8 Å of each vacancy, and shook the lowest forms. Forms with a neighbour of another element in the vacancy, and the guest at that neighbour's site, were also sought. r²SCAN screened the unlike low ones by single points, and relaxed the likeliest. A lower form can be missed, and the guest meets no other defect or guest. Twenty random cases were searched again, harder and from another seed but with the same potentials. They gave no lower interstitial, and one trap that was 0.04 eV lower. ", "definitions": "A solution energy is that of putting one guest atom in the crystal, in the lowest form found, and is positive where that costs energy. It's static unless it has the zero-point energies, of the guest and the gas alone. At a vacancy the guest may take the empty site or lie beside it, and the removed atom joins its own pure element (diamond-cubic Si; body-centred cubic V), so those energies are lower in a crystal that is poor in that element, and the sites are not for one equilibrium. A binding energy is that gained when an interstitial guest meets a vacancy that is already there. A solubility is the guests per host atom in equilibrium with 1 bar of each named gas, for an ideal gas and guests that don't meet. Above about −2 it only says how far the guest's activity must fall for the solution to be dilute, and any compound that the guest forms with the host would cap it. Values at a temperature count the guest's own harmonic vibrations and its equivalent places, but not the host's vibrations, expansion, melting or changes of phase, which can be worth a decade or two. A relaxation volume is the defect's swelling of the crystal at a fixed shape: the rise in the cell's pressure times its volume, over the bulk modulus for an even scaling of the perfect crystal. A free crystal's can differ much where the crystal is anisotropic or its atoms shift under pressure, and a small one even in sign. The strain energy is roughly what the even swelling would release, and hasn't been taken off.", "known_errors": "We found no sound measurement for this sort of guest and host, so these values are unchecked. In tests, a still finer mesh moved solution and binding energies by up to 0.07 eV (6%) in eight cases, harder datasets at 600 eV by up to 0.04 eV (1%) in six, and a self-consistent density moved five solution energies by up to 0.03 eV (1%). Seventeen metals' vacancies were within 3% of a second program's. The fine mesh's own correction can be 0.6 eV (20 to 60%), so the other methods, which borrow it, aren't wholly independent. The cell's size wasn't tested. Relaxation volumes come from the coarse mesh, and were up to 12% off for five interstitials, and probably about 20% for copper's vacancy, though one doubtful test gave 50%.", "doubts": ["Some of these results are doubtful; see the notes after them."], "host": {"name": "VSi₂", "structure": "CrSi₂ type", "space_group": "P6_222 (180)", "r²SCAN lattice constants, Å": [4.532, 4.532, 6.327], "r²SCAN bulk modulus, under a uniform stretch with no relaxation, GPa": 189, "supercell": "162 sites, about 13 Å or more from their images", "formation energy, eV per atom": {"r²SCAN": -0.46, "r²SCAN+rVV10": -0.49, "PBEsol": -0.59, "RPBE": -0.45}, "r²SCAN mean Bader charges, e": {"V": 0.86, "Si": -0.43}}, "forms": {"as an interstitial": {"solution energy, eV": {"from Ar gas": {"static": {"r²SCAN": 12.79, "r²SCAN+rVV10": 12.68, "PBEsol": 12.07, "RPBE": 12.47}, "with zero-point energies": {"r²SCAN": 12.85, "r²SCAN+rVV10": 12.74, "PBEsol": 12.13, "RPBE": 12.53}}}, "agreement": "r²SCAN, r²SCAN+rVV10, PBEsol and RPBE put the static solution energy from Ar gas from 12.07 to 12.79 eV, a spread of 6% of r²SCAN's value.", "log₁₀ of the solubility in this form": {"under Ar": {"100 °C": {"r²SCAN": -180.0, "r²SCAN+rVV10": -178.7, "PBEsol": -170.5, "RPBE": -175.9}, "400 °C": {"r²SCAN": -102.7, "r²SCAN+rVV10": -102.0, "PBEsol": -97.7, "RPBE": -100.5}, "800 °C": {"r²SCAN": -66.8, "r²SCAN+rVV10": -66.4, "PBEsol": -63.9, "RPBE": -65.5}}}, "r²SCAN's lowest form": {"form": "The guest lies 0.94 Å from the nearest site, which is one of Si. Site with no atom of its own within 0.7 Å: Si (0.9 Å from the guest). An atom of Si (2.3 Å from the guest) lies off the sites, or shares one.", "guest's nearest atoms' distances, Å": {"V": [2.16, 2.19], "Si": [2.31, 2.58, 2.6, 2.61, 2.65]}, "guest's Bader charge, e": -0.46, "guest's Bader volume, Å³": 13.0, "quanta of the guest's vibrations, meV": [32, 44, 48], "relaxation volume, Å³": 30.8, "strain energy of the fixed cell, eV": 0.28, "atoms around the guest (x y z from it, Å)": "V 1.28 -0.05 1.74; V -0.12 2.09 -0.64; Si -0.18 -1.75 -1.49; Si 2.41 0.70 -0.60; Si -1.43 1.45 1.62; Si -1.37 -1.50 1.65; Si -2.47 0.70 -0.67; V 2.22 -2.07 -0.61; V -1.31 -0.04 -2.81; Si 1.06 1.29 -2.70; Si 1.10 2.57 1.54; V -2.42 -2.02 -0.61; Si 1.05 -2.60 1.57; Si 1.39 -1.30 -2.92"}, "other low forms": [{"static energy over that form, eV": {"r²SCAN": 0.05, "r²SCAN+rVV10": 0.09, "PBEsol": 0.36, "RPBE": 0.11}, "in r²SCAN": {"form": "The guest is on a site of Si, 0.13 Å from its centre. Site with no atom of its own within 0.7 Å: Si (2.6 Å from the guest). An atom of Si (2.8 Å from the guest) lies off the sites, or shares one. An atom of Si (3.4 Å from the guest) lies off the sites, or shares one.", "guest's nearest atoms' distances, Å": {"V": [2.46, 2.61, 2.73, 2.74, 2.85], "Si": [2.7, 2.71, 2.76, 2.8, 2.84, 3.0, 3.12, 3.14]}, "guest's Bader charge, e": -0.26, "guest's Bader volume, Å³": 14.2, "quanta of the guest's vibrations, meV": [23, 27, 30], "relaxation volume, Å³": 32.0, "strain energy of the fixed cell, eV": 0.3, "atoms around the guest (x y z from it, Å)": "V 0.06 1.24 -2.13; V -2.30 1.23 0.05; Si -1.13 0.64 2.37; Si 0.08 -1.52 -2.24; V 1.28 -0.86 2.26; V 0.09 -2.74 0.06; Si -2.33 -1.48 0.07; Si -0.50 2.74 -0.33; Si 2.47 -1.39 0.09; V 2.53 1.29 0.07; Si -2.18 -0.10 -2.06; Si -1.03 -2.00 2.16; Si 2.39 -0.10 -2.04; Si 1.43 1.47 2.47; Si 1.16 3.08 1.05"}}]}, "at the Si vacancy": {"lone vacancy's formation energy, eV": {"r²SCAN": 2.22, "r²SCAN+rVV10": 2.34, "PBEsol": 2.53, "RPBE": 2.09}, "solution energy, with the making of the vacancy, eV": {"from Ar gas": {"static": {"r²SCAN": 8.51, "r²SCAN+rVV10": 8.4, "PBEsol": 8.2, "RPBE": 8.58}, "with zero-point energies": {"r²SCAN": 8.55, "r²SCAN+rVV10": 8.44, "PBEsol": 8.24, "RPBE": 8.63}}}, "binding energy, eV": {"static": {"r²SCAN": 6.5, "r²SCAN+rVV10": 6.62, "PBEsol": 6.4, "RPBE": 5.97}, "with zero-point energies": {"r²SCAN": 6.52, "r²SCAN+rVV10": 6.64, "PBEsol": 6.42, "RPBE": 5.99}}, "agreement": "r²SCAN, r²SCAN+rVV10, PBEsol and RPBE put the static binding energy from 5.97 to 6.62 eV, a spread of 10% of r²SCAN's value.", "log₁₀ of the vacancies per host atom that would trap half of the guests": {"100 °C": {"r²SCAN": -87.9, "r²SCAN+rVV10": -89.8, "PBEsol": -86.8, "RPBE": -81.0}, "400 °C": {"r²SCAN": -48.6, "r²SCAN+rVV10": -49.7, "PBEsol": -48.3, "RPBE": -44.9}, "800 °C": {"r²SCAN": -30.4, "r²SCAN+rVV10": -31.1, "PBEsol": -30.4, "RPBE": -28.1}}, "in r²SCAN": {"form": "The guest is on a site of Si, 0.11 Å from its centre.", "guest's nearest atoms' distances, Å": {"V": [2.53, 2.53, 2.58, 2.58, 2.9], "Si": [2.69, 2.69, 2.69, 2.81, 2.81, 3.0, 3.0, 3.19, 3.19]}, "guest's Bader charge, e": -0.29, "guest's Bader volume, Å³": 13.9, "quanta of the guest's vibrations, meV": [24, 30, 32], "relaxation volume, Å³": 9.9, "strain energy of the fixed cell, eV": 0.03, "atoms around the guest (x y z from it, Å)": "V 1.27 -0.60 2.11; V 0.11 1.40 -2.11; V -2.18 1.39 0.00; V 0.11 -2.58 0.00; Si -1.12 0.79 2.32; Si 0.13 -1.37 -2.32; Si -2.33 -1.35 0.00; Si 0.20 2.80 0.00; Si 2.52 -1.23 0.00; V 2.51 1.45 0.00; Si -2.13 0.06 -2.11; Si -1.02 -1.88 2.11; Si 2.40 0.07 -2.10; Si 1.26 2.05 2.10"}}, "at the V vacancy": {"lone vacancy's formation energy, eV": {"r²SCAN": 3.3, "r²SCAN+rVV10": 3.36, "PBEsol": 3.22, "RPBE": 3.01}, "solution energy, with the making of the vacancy, eV": {"from Ar gas": {"static": {"r²SCAN": 11.11, "r²SCAN+rVV10": 10.99, "PBEsol": 10.29, "RPBE": 10.71}, "with zero-point energies": {"r²SCAN": 11.15, "r²SCAN+rVV10": 11.03, "PBEsol": 10.34, "RPBE": 10.76}}}, "binding energy, eV": {"static": {"r²SCAN": 4.98, "r²SCAN+rVV10": 5.06, "PBEsol": 5.0, "RPBE": 4.76}, "with zero-point energies": {"r²SCAN": 4.99, "r²SCAN+rVV10": 5.07, "PBEsol": 5.01, "RPBE": 4.78}}, "agreement": "r²SCAN, r²SCAN+rVV10, PBEsol and RPBE put the static binding energy from 4.76 to 5.06 eV, a spread of 6% of r²SCAN's value.", "log₁₀ of the vacancies per host atom that would trap half of the guests": {"100 °C": {"r²SCAN": -67.5, "r²SCAN+rVV10": -68.8, "PBEsol": -68.0, "RPBE": -64.8}, "400 °C": {"r²SCAN": -37.4, "r²SCAN+rVV10": -38.1, "PBEsol": -37.9, "RPBE": -36.0}, "800 °C": {"r²SCAN": -23.4, "r²SCAN+rVV10": -23.9, "PBEsol": -24.0, "RPBE": -22.6}}, "in r²SCAN": {"form": "The guest lies 0.7 Å from the nearest site, which is one of V. Site with no atom of its own within 0.7 Å: V (0.7 Å from the guest).", "guest's nearest atoms' distances, Å": {"Si": [2.47, 2.47, 2.48, 2.48, 2.85, 2.85, 2.87, 2.87, 3.19, 3.19], "V": [3.0, 3.0]}, "guest's Bader charge, e": -0.32, "guest's Bader volume, Å³": 14.2, "quanta of the guest's vibrations, meV": [28, 31, 37], "relaxation volume, Å³": 17.5, "strain energy of the fixed cell, eV": 0.09, "atoms around the guest (x y z from it, Å)": "Si 1.87 1.61 -0.13; Si 1.87 -1.61 0.13; Si 0.39 0.70 2.34; Si 0.39 -0.70 -2.34; Si -0.73 2.76 -0.01; Si -0.73 -2.76 0.01; Si -1.80 0.64 -2.14; Si -1.80 -0.64 2.14; V 0.43 2.02 -2.19; V 0.43 -2.02 2.19; Si -2.93 1.28 0.01; Si -2.93 -1.28 -0.01; Si 2.61 0.58 -2.13; Si 2.61 -0.58 2.13; V -1.83 1.98 2.14; V -1.83 -1.98 -2.14"}}}, "notes_on_the_results": {"doubts": ["In the lowest interstitial at least one of the host's atoms has left its own site, which may take a high barrier. The values assume that such an atom stays near, though it may go off altogether and leave the guest with a vacancy.", "The fixed cell holds 0.28 eV of strain with the lowest interstitial, and in a larger one its energy would probably be lower by half of that or more."]}, "run_times": ["a perfect crystal, relaxed in r²SCAN in VASP, 4 runs (1 to 9 atoms): 64 to 695 s each on 32 vCPUs (AMD EPYC, Intel Xeon).", "a perfect crystal, relaxed in PBEsol in VASP, 3 runs (1 to 9 atoms): 35 to 189 s each on 32 vCPUs (AMD EPYC, Intel Xeon).", "a perfect crystal, relaxed in RPBE in VASP, 3 runs (1 to 9 atoms): 33 to 356 s each on 32 vCPUs (AMD EPYC, Intel Xeon).", "a perfect crystal, relaxed in r²SCAN+rVV10 in VASP, 3 runs (1 to 9 atoms): 77 to 387 s each on 32 vCPUs (AMD EPYC).", "a reference gas, relaxed in r²SCAN in VASP, with its vibrations (1 atoms): 55 s on 16 vCPUs (AMD EPYC).", "a reference gas, relaxed in PBEsol in VASP, with its vibrations (1 atoms): 25 s on 16 vCPUs (Intel Xeon).", "a reference gas, relaxed in RPBE in VASP, with its vibrations (1 atoms): 31 s on 16 vCPUs (AMD EPYC).", "a reference gas, relaxed in r²SCAN+rVV10 in VASP, with its vibrations (1 atoms): 80 s on 16 vCPUs (Intel Xeon).", "single points in r²SCAN and r²SCAN+rVV10 in VASP, with Bader charges by critic2, and r²SCAN's levels on the fine mesh, 12 runs (161 to 163 atoms): 5,012 to 13,259 s each on 32 vCPUs (AMD EPYC, Intel Xeon).", "a PBEsol single point in VASP, on the coarse mesh, 12 runs (161 to 163 atoms): 987 to 1,553 s each on 16 vCPUs (AMD EPYC, Intel Xeon).", "a RPBE single point in VASP, on the coarse mesh, 12 runs (161 to 163 atoms): 1,030 to 1,776 s each on 16 vCPUs (AMD EPYC, Intel Xeon).", "a search for forms and paths with the learned potential PET-MAD-S 1.6, which only proposes structures (163 atoms): 1,454 s on 8 vCPUs (Intel Xeon).", "a search for forms and paths with the learned potential PET-OMat-S 1.0, which only proposes structures (163 atoms): 936 s on 8 vCPUs (Intel Xeon).", "the choice of the next runs, with any further paths from the learned potential PET-MAD-S 1.6, 9 runs: 3 to 557 s each on 4 vCPUs (AMD EPYC, Intel Xeon).", "a r²SCAN single point in VASP, to screen a proposed structure, 75 runs (161 to 163 atoms): 926 to 2,921 s each on 16 vCPUs (AMD EPYC, Intel Xeon).", "a r²SCAN relaxation in VASP, with the guest's force constants, 10 runs (162 to 163 atoms): 4,212 to 14,386 s each on 32 vCPUs (AMD EPYC, Intel Xeon).", "a r²SCAN search for a saddle in VASP, with the guest's force constants and a descent to its ends, 9 runs (163 atoms): 3,638 to 22,855 s each on 32 vCPUs (AMD EPYC, Intel Xeon).", "a r²SCAN search for a saddle in VASP, from an elastic band, with the guest's force constants and a descent to its ends, 3 runs (163 atoms): 9,621 to 28,591 s each on 32 vCPUs (AMD EPYC, Intel Xeon).", "PBEsol single points in VASP, with and without spin, 4 runs (162 to 163 atoms): 3,159 to 4,276 s each on 16 vCPUs (AMD EPYC, Intel Xeon).", "a search for single sites' forms with the learned potential PET-MAD-S 1.6, which only proposes structures, 2 runs (161 atoms): 650 to 816 s each on 4 vCPUs (AMD EPYC).", "a search for single sites' forms with the learned potential PET-OMat-S 1.0, which only proposes structures, 2 runs (161 atoms): 433 to 639 s each on 4 vCPUs (AMD EPYC).", "a r²SCAN relaxation in VASP, 2 runs (161 atoms): 1,402 to 1,714 s each on 32 vCPUs (AMD EPYC, Intel Xeon).", "a search for the guest's forms at a vacancy with the learned potential PET-MAD-S 1.6, which only proposes structures, 4 runs (162 atoms): 313 to 525 s each on 8 vCPUs (AMD EPYC, Intel Xeon).", "a search for the guest's forms at a vacancy with the learned potential PET-OMat-S 1.0, which only proposes structures, 2 runs (162 atoms): 123 to 124 s each on 8 vCPUs (AMD EPYC, Intel Xeon)."]}